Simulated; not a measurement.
{"material": "Pm-3m LuPd(100) on P2₁/c Ba₃As₁₄(011)", "family": "metals on semiconductors and insulators", "design": {"substrate": "Ba3As14", "film": "LuPd", "fit": 1}, "method": "One abrupt interface between two stoichiometric slabs in vacuum, at 0 K, with the film strained to the substrate. Indices are on the axes of each space group's standard setting. Each crystal was relaxed beforehand in r²SCAN+rVV10 in VASP. The learned potential PET-MAD ranked its faces and endings, and with D3 chose the arrangement, and but for magnetic metals and some other magnets set the film's thinning and inner displacements and each slab's far face, which DFT holds as they are. r²SCAN+rVV10 in our DFT code (PAW, 480 eV, dipole correction) relaxed up to 6 Å on each side of the interface, and the same atoms of each slab alone, for up to three pairs of endings. The values are those of the pair with the highest work of separation less the cost of its two cuts, which is the potential's less what the bare slabs gain in DFT. Band edges are those of the unstrained bulk crystals in HSE06, plus any spin–orbit shift from r²SCAN in VASP, lined up by the atoms' potentials in each slab's middle, and followed to the interface along any field there.", "check_against_measurements": {"summary": "The barriers were compared with published measurements on 249 pairs, whatever face was measured and with a pair's two barriers related by its measured gap, and were 0.45 eV off for electrons and 0.53 for holes (root mean square), with the largest misses on wide gaps. Their differences between two substrates under one metal beat predicting none, though for electrons only narrowly without the gaps of over 5 eV, but those between two metals on one substrate didn't: they were 0.44 eV off against 0.38, though 70% of those measured at 0.2 eV or more had the right sign. The works were compared with those of 62 pairs, mostly from liquid drops on ceramics or glass and then raised by 28% (the median by which the solid metals' calculated surface energies exceed their liquids' measured surface tensions), and were 0.76 J/m² too high on average, most of all on nitrides, SiC and diamond, and their differences were worse than predicting none (1.04 against 0.54 J/m²). The dipole is unchecked. Where two metals' barriers were calculated to differ by 0.65 eV or more, the measured difference was typically a third of that, so a ranking of metals is the calculation's, and may not hold in real contacts. The 25 electron barriers that were calculated at 0.6 eV or less, with 1.5 eV or more for holes, were 0.5 eV too low on average. About a fifth of the library was added after this comparison: most of its magnets, ordered alloys and semimetals, every crystal of over 24 atoms, and those with Pr, Nd or a noble gas. Eleven electron barriers with those metals, seven of them Cr's, were then 0.77 eV off, or 0.43 without Cr on BN, which was 2.2 eV too low. Three more were stopped unfinished.", "properties": {"electron barrier": {"bar": "missed, with an error in a change of substrate of 0.63 eV, against a bar of 0.40 and 1.31 for predicting no change", "least_change_taken_as_resolved": "0.65 eV"}, "hole barrier": {"bar": "missed, with an error in a change of substrate of 0.80 eV, against a bar of 0.40 and 1.71 for predicting no change", "least_change_taken_as_resolved": "0.8 eV"}}, "failed": {"a barrier's change between two metals on one substrate": "an error of 0.44 eV, against a bar of 0.40 and 0.38 for predicting no change", "work of separation": "an error in a change of 1.04 J/m², against a bar of 0.45 and 0.54 for predicting no change"}}, "known_limit": "Against measurements of liquid metals on crystals with a gap, this method's works of separation did worse than predicting no change. They are those of ideal, clean faces, and can be many times the measured ones, above all on diamond, SiC and nitrides. Where our DFT code holds a lanthanide's 4f shell in the core, it uses pslibrary's PAW files with an added f projector. That projector was set by agreement with VASP, so a repeat in VASP isn't wholly independent.", "warnings": ["The 4f electrons of Lu are held in the core, as for a trivalent atom, by pslibrary's PAW files with an added f projector that was set by agreement with VASP.", "Only those faces of Ba₃As₁₄ that have small cells were tried, so it may have one of lower energy.", "Nothing tests how far the two crystals would react in time, or whether this interface could be grown. Other faces, endings or oxygen contents can give very different values."], "caution": "Some of these results are doubtful; see the notes after them.", "substrate": {"formula": "Ba3As14", "space_group": "P2_1/c", "lattice_lengths_A": [6.878, 13.681, 12.175], "face": "(011)", "cells_in_the_ending": 1, "outer_planes_before_relaxing": "As, BaAs at 1.3 Å, As at 1.7 Å, As at 2.1 Å (the cut goes through a plane of As₃, and leaves it partly filled, with As)", "on_the_relaxed_bare_face": "each element's outermost atom lies at a depth of 0.0 Å for As and 1.7 Å for Ba", "hse06_gap_eV": 1.76, "r2scan_rvv10_gap_without_spin_orbit_coupling_eV": 1.4, "spin_orbit_coupling_included": true, "bare_ionisation_energy_eV": 5.03, "bare_electron_affinity_eV": 3.27}, "film": {"formula": "LuPd", "space_group": "Pm-3m", "lattice_lengths_A": [3.395, 3.395, 3.395], "face": "(100)", "cells_in_the_ending": 1, "outer_planes_before_relaxing": "Lu, Pd at 1.7 Å", "on_the_relaxed_bare_face": "each element's outermost atom lies at a depth of 0.0 Å for Lu and 1.5 Å for Pd", "note": "The lattice lengths are the unstrained crystal's, and the bare levels the strained film's.", "bare_work_function_eV": 3.66}, "fit": "10 cells of LuPd(100) on 1 of Ba₃As₁₄(011), with [010] along [100], in 116.8 Å² and 182 atoms; the film is strained by +1.3% and +0.0% in the plane and −0.5% along its normal", "values": {"electron_barrier_eV": 0.96, "hole_barrier_eV": 0.79, "work_of_separation_J_per_m2": 2.6, "shortest_distance_across_A": 2.63, "interface_dipole_eV": -0.57}, "standard_errors": {}, "definitions": {"electron_barrier_eV": "The substrate's conduction edge less the Fermi level.", "hole_barrier_eV": "The Fermi level less the substrate's valence edge.", "work_of_separation_J_per_m2": "The energy to part the interface into two relaxed slabs, with the film still strained.", "shortest_distance_across_A": "The shortest distance between an atom of the substrate and one of the film.", "interface_dipole_eV": "How far joining raises the film's levels against the substrate's, from where a common vacuum level puts them."}, "search": ["the learned potential PET-MAD, with D3's dispersion, relaxed 32 placings of 2 pairs of endings, and has a work of separation of 2.86 J/m² for this one", "Ba₃As₁₄ ends, before relaxing and in one cell of its face, in As, BaAs at 1.3 Å, As at 1.7 Å, As at 2.1 Å (the cut goes through a plane of As₃, and leaves it partly filled, with As)", "LuPd ends, before relaxing and in one cell of its face, in Lu, Pd at 1.7 Å"], "other_endings": ["in the same DFT with LuPd ending in Pd, Lu at 1.7 Å, which ranks 1.27 J/m² behind: electron barrier 1.16 eV, hole barrier 0.59 eV, dipole +0.11 eV and work of separation 1.32 J/m², with a bare work function of 4.54 eV for LuPd and Pd–As nearest across (its joined cell's furthest atom, of As, moved 4.73 Å; less sure, for a rearranged joined cell and the start of a reaction or of mixing)"], "bonding": "shortest distance across 2.63 Å (Lu–As, the film's atom first); contacts within 1.17 times their covalent radii and 0.7 Å of both atoms' shortest: Lu–As 28.2 per nm² at 2.63–3.32 Å, Pd–As 2.6 per nm² at 2.76–2.93 Å", "structure": {"cell_A": [[6.878, 0.0, 0.0], [-0.032, 16.986, 0.0], [0.0, 0.0, 51.2]], "symbols": "As As Ba As As As As As As Ba As As As As As As Ba Ba As As As As As As Ba As As As As As As As Ba As As Ba As As As As As As As Ba As As As As As As Ba Ba As As As As As As Ba As As As As As As As Ba As As Ba As As As As As As As Ba As As As As As As Ba Ba As As As As As As Ba As As As As As As Ba As As Pd Lu Pd Lu Pd Lu Pd Lu Pd Lu Pd Lu Pd Lu Pd Lu Pd Lu Pd Lu Pd Lu Pd Lu Pd Lu Pd Lu Pd Lu Pd Lu Pd Lu Pd Lu Pd Lu Pd Lu Pd Lu Pd Lu Pd Lu Pd Lu Pd Lu Pd Lu Pd Lu Pd Lu Pd Lu Pd Lu Pd Lu Pd Lu Pd Lu Pd Lu Pd Lu Pd Lu Pd Lu Pd Lu Pd Lu Pd Lu", "substrate_atoms": 102, "positions_from_the_learned_potential_A": [[0.94, 2.5, 6.63], [6.22, 3.96, 7.53], [5.63, 0.56, 8.33], [2.52, 2.47, 8.45], [2.82, 4.84, 8.94], [4.04, 14.01, 9.23], [0.55, 5.48, 9.06], [6.31, 14.52, 9.75], [2.71, 15.9, 10.14], [4.67, 7.22, 10.4], [1.05, 1.83, 10.32], [6.26, 3.52, 10.06], [2.14, 9.66, 10.58], [4.32, 0.29, 11.3], [2.91, 13.7, 11.39], [5.96, 15.64, 11.91], [0.04, 12.0, 11.92], [3.44, 3.44, 11.99], [0.78, 8.17, 11.95], [3.75, 10.27, 12.24], [2.49, 6.64, 12.72], [4.5, 14.1, 13.12], [0.34, 3.55, 13.58], [5.64, 5.34, 13.63], [2.04, 16.48, 13.66], [4.06, 8.2, 13.68], [0.4, 9.34, 14.06], [6.09, 1.53, 14.43], [2.63, 10.1, 14.49], [0.81, 13.6, 14.77], [3.85, 2.16, 15.03], [4.25, 4.53, 15.47], [1.29, 6.47, 15.73], [6.15, 15.04, 15.93], [0.64, 2.86, 16.0], [5.49, 11.43, 16.2], [2.54, 13.37, 16.46], [2.93, 15.74, 16.9], [5.97, 4.3, 17.16], [4.15, 7.8, 17.44], [0.69, 16.37, 17.5], [6.39, 8.56, 17.87], [2.72, 9.7, 18.25], [4.74, 1.42, 18.27], [1.14, 12.56, 18.3], [6.44, 14.35, 18.35], [2.22, 3.76, 18.71], [4.27, 11.23, 19.28], [3.02, 7.59, 19.63], [5.99, 9.69, 20.01], [6.85, 5.97, 20.02], [3.39, 14.46, 20.02], [0.82, 2.24, 20.03], [3.8, 4.34, 20.41], [2.55, 0.7, 20.76], [4.59, 8.18, 21.32], [0.34, 14.57, 21.69], [5.64, 16.36, 21.74], [2.07, 10.52, 21.77], [4.09, 2.24, 21.79], [0.43, 3.37, 22.17], [6.09, 12.55, 22.54], [2.67, 4.13, 22.6], [0.84, 7.63, 22.88], [3.85, 13.18, 23.13], [4.25, 15.55, 23.58], [1.32, 0.5, 23.84], [6.18, 9.08, 24.04], [0.64, 13.88, 24.11], [5.53, 5.47, 24.3], [2.57, 7.4, 24.57], [2.96, 9.77, 25.01], [5.97, 15.32, 25.27], [4.18, 1.83, 25.55], [0.73, 10.41, 25.61], [6.42, 2.59, 25.98], [2.75, 3.73, 26.35], [4.74, 12.44, 26.37], [1.17, 6.59, 26.41], [6.47, 8.38, 26.46], [2.35, 15.33, 27.53], [4.29, 5.39, 27.24], [3.05, 1.71, 27.85], [6.01, 3.9, 28.02], [6.52, 0.15, 28.12], [2.34, 8.75, 28.7], [1.63, 13.02, 27.29], [3.87, 15.32, 29.38], [2.89, 11.89, 29.02], [4.66, 2.49, 29.49], [5.3, 7.98, 29.59], [6.24, 10.13, 29.13], [2.03, 4.73, 29.41], [3.28, 13.39, 30.91], [0.02, 16.33, 31.35], [0.45, 3.2, 31.69], [3.42, 16.62, 31.48], [3.37, 6.34, 31.95], [3.19, 10.09, 31.95], [6.72, 13.36, 29.87], [0.05, 6.85, 30.89], [6.7, 10.5, 31.49], [3.39, 13.33, 44.57], [1.67, 15.03, 43.16], [3.39, 13.34, 41.41], [1.67, 15.04, 39.74], [3.4, 13.34, 38.05], [1.66, 15.05, 36.42], [3.36, 13.41, 34.86], [1.74, 14.91, 32.99], [3.4, 9.93, 44.57], [1.68, 11.63, 43.16], [3.4, 9.94, 41.41], [1.68, 11.64, 39.74], [3.4, 9.94, 38.05], [1.67, 11.63, 36.44], [3.4, 9.91, 34.68], [1.47, 11.69, 33.22], [3.41, 6.54, 44.57], [1.69, 8.23, 43.16], [3.41, 6.54, 41.41], [1.69, 8.24, 39.74], [3.41, 6.54, 38.05], [1.7, 8.26, 36.35], [3.43, 6.7, 34.69], [1.5, 8.17, 32.85], [3.41, 3.14, 44.57], [1.69, 4.84, 43.16], [3.41, 3.14, 41.41], [1.69, 4.85, 39.74], [3.42, 3.15, 38.05], [1.65, 4.87, 36.51], [3.78, 2.76, 34.42], [2.05, 4.55, 33.43], [3.39, 16.73, 44.57], [1.7, 1.44, 43.16], [3.39, 16.73, 41.41], [1.7, 1.45, 39.74], [3.39, 16.74, 38.05], [1.76, 1.54, 36.31], [3.33, 16.69, 34.81], [1.74, 1.16, 32.87], [6.83, 13.33, 44.57], [5.11, 15.03, 43.16], [6.83, 13.34, 41.41], [5.11, 15.04, 39.74], [6.84, 13.34, 38.05], [5.11, 15.04, 36.45], [6.76, 13.44, 34.73], [5.16, 15.24, 33.15], [6.84, 9.93, 44.57], [5.12, 11.63, 43.16], [6.84, 9.94, 41.41], [5.12, 11.64, 39.74], [6.84, 9.94, 38.05], [5.1, 11.61, 36.37], [6.76, 9.92, 34.77], [4.88, 11.9, 33.0], [6.85, 6.54, 44.57], [5.13, 8.23, 43.16], [6.85, 6.54, 41.41], [5.13, 8.24, 39.74], [6.85, 6.54, 38.05], [5.14, 8.21, 36.29], [0.04, 6.46, 34.76], [5.14, 8.39, 32.55], [6.85, 3.14, 44.57], [5.13, 4.84, 43.16], [6.85, 3.14, 41.41], [5.13, 4.85, 39.74], [6.85, 3.15, 38.05], [5.08, 4.78, 36.21], [6.77, 2.97, 34.51], [5.58, 5.03, 32.69], [6.83, 16.73, 44.57], [5.14, 1.44, 43.16], [6.83, 16.73, 41.41], [5.14, 1.45, 39.74], [6.83, 16.74, 38.05], [5.22, 1.4, 36.3], [0.08, 16.74, 34.79], [5.26, 1.51, 32.2]], "relaxed_positions_A": [[0.94, 2.5, 6.63], [6.22, 3.96, 7.53], [5.63, 0.56, 8.33], [2.52, 2.47, 8.45], [2.82, 4.84, 8.94], [4.04, 14.01, 9.23], [0.55, 5.48, 9.06], [6.31, 14.52, 9.75], [2.71, 15.9, 10.14], [4.67, 7.22, 10.4], [1.05, 1.83, 10.32], [6.26, 3.52, 10.06], [2.14, 9.66, 10.58], [4.32, 0.29, 11.3], [2.91, 13.7, 11.39], [5.96, 15.64, 11.91], [0.04, 12.0, 11.92], [3.44, 3.44, 11.99], [0.78, 8.17, 11.95], [3.75, 10.27, 12.24], [2.49, 6.64, 12.72], [4.5, 14.1, 13.12], [0.34, 3.55, 13.58], [5.64, 5.34, 13.63], [2.04, 16.48, 13.66], [4.06, 8.2, 13.68], [0.4, 9.34, 14.06], [6.09, 1.53, 14.43], [2.63, 10.1, 14.49], [0.81, 13.6, 14.77], [3.85, 2.16, 15.03], [4.25, 4.53, 15.47], [1.29, 6.47, 15.73], [6.15, 15.04, 15.93], [0.64, 2.86, 16.0], [5.49, 11.43, 16.2], [2.54, 13.37, 16.46], [2.93, 15.74, 16.9], [5.97, 4.3, 17.16], [4.15, 7.8, 17.44], [0.69, 16.37, 17.5], [6.39, 8.56, 17.87], [2.72, 9.7, 18.25], [4.74, 1.42, 18.27], [1.14, 12.56, 18.3], [6.44, 14.35, 18.35], [2.22, 3.76, 18.71], [4.27, 11.23, 19.28], [3.02, 7.59, 19.63], [5.99, 9.69, 20.01], [6.85, 5.97, 20.02], [3.39, 14.46, 20.02], [0.82, 2.24, 20.03], [3.8, 4.34, 20.41], [2.55, 0.7, 20.76], [4.59, 8.18, 21.32], [0.34, 14.57, 21.69], [5.64, 16.36, 21.74], [2.07, 10.52, 21.77], [4.09, 2.24, 21.79], [0.43, 3.37, 22.17], [6.09, 12.55, 22.54], [2.67, 4.13, 22.6], [0.84, 7.63, 22.88], [3.85, 13.18, 23.13], [4.25, 15.55, 23.58], [1.32, 0.5, 23.84], [6.18, 9.08, 24.04], [0.64, 13.88, 24.11], [5.53, 5.47, 24.3], [2.57, 7.4, 24.57], [2.96, 9.77, 25.01], [5.97, 15.32, 25.27], [4.18, 1.83, 25.55], [0.73, 10.41, 25.61], [6.42, 2.59, 25.98], [2.75, 3.73, 26.35], [4.74, 12.44, 26.37], [1.17, 6.59, 26.41], [6.47, 8.38, 26.46], [2.41, 15.25, 27.48], [4.28, 5.4, 27.26], [3.06, 1.69, 27.82], [6.0, 3.89, 28.01], [6.55, 0.09, 28.13], [2.31, 8.83, 28.71], [1.57, 12.99, 27.38], [3.82, 15.27, 29.45], [3.01, 11.94, 29.04], [4.65, 2.47, 29.46], [5.28, 7.9, 29.56], [6.16, 10.09, 29.16], [2.03, 4.74, 29.46], [3.26, 13.38, 31.05], [-0.0, 16.42, 31.41], [0.45, 3.23, 31.76], [3.37, 16.65, 31.53], [3.37, 6.34, 32.03], [3.2, 10.1, 31.95], [6.68, 13.34, 29.96], [0.07, 6.84, 30.9], [6.76, 10.43, 31.5], [3.38, 13.34, 44.61], [1.66, 15.03, 43.21], [3.38, 13.34, 41.45], [1.66, 15.04, 39.79], [3.38, 13.34, 38.1], [1.65, 15.05, 36.46], [3.36, 13.39, 34.89], [1.68, 14.97, 33.04], [3.39, 9.94, 44.61], [1.67, 11.64, 43.21], [3.39, 9.94, 41.45], [1.67, 11.64, 39.79], [3.39, 9.95, 38.1], [1.66, 11.64, 36.47], [3.37, 9.95, 34.72], [1.48, 11.73, 33.2], [3.39, 6.54, 44.61], [1.67, 8.24, 43.21], [3.39, 6.55, 41.45], [1.67, 8.25, 39.79], [3.4, 6.55, 38.1], [1.69, 8.28, 36.39], [3.42, 6.66, 34.77], [1.49, 8.19, 32.85], [3.4, 3.14, 44.61], [1.68, 4.84, 43.21], [3.4, 3.15, 41.45], [1.68, 4.85, 39.79], [3.4, 3.15, 38.1], [1.6, 4.88, 36.57], [3.81, 2.72, 34.45], [2.1, 4.52, 33.51], [3.37, 16.73, 44.61], [1.69, 1.44, 43.21], [3.38, 16.74, 41.45], [1.69, 1.45, 39.79], [3.38, 16.74, 38.1], [1.76, 1.54, 36.35], [3.34, 16.68, 34.87], [1.71, 1.18, 32.93], [6.82, 13.34, 44.61], [5.1, 15.03, 43.21], [6.82, 13.34, 41.45], [5.1, 15.04, 39.79], [6.82, 13.34, 38.1], [5.1, 15.03, 36.48], [6.73, 13.43, 34.73], [5.11, 15.2, 33.12], [6.83, 9.94, 44.61], [5.11, 11.64, 43.21], [6.83, 9.94, 41.45], [5.11, 11.64, 39.79], [6.83, 9.95, 38.1], [5.09, 11.63, 36.43], [6.77, 9.96, 34.81], [4.92, 11.84, 33.04], [6.83, 6.54, 44.61], [5.11, 8.24, 43.21], [6.83, 6.55, 41.45], [5.11, 8.25, 39.79], [6.84, 6.55, 38.1], [5.11, 8.23, 36.32], [0.08, 6.51, 34.85], [5.12, 8.39, 32.47], [6.84, 3.14, 44.61], [5.12, 4.84, 43.21], [6.84, 3.15, 41.45], [5.12, 4.85, 39.79], [6.84, 3.15, 38.1], [5.04, 4.78, 36.27], [6.75, 2.99, 34.62], [5.65, 5.08, 32.81], [6.81, 16.73, 44.61], [5.13, 1.44, 43.21], [6.81, 16.74, 41.45], [5.13, 1.45, 39.79], [6.82, 16.74, 38.1], [5.21, 1.41, 36.36], [0.06, 16.71, 34.84], [5.23, 1.55, 32.16]], "largest_force_eV_per_A": 0.039}, "notes_on_the_results": {"warnings": ["Ba₃As₁₄'s bare levels, and so the dipole, are those of its partly filled plane, and may be far from a real surface's. So may the line-up, where the crystals hardly bond.", "The joined cell has rearranged, moving an atom of As in Ba₃As₁₄ by 3.7 Å, and another search could end elsewhere.", "The crystals have begun to react or mix, and the values include that. These atoms have lost at least half of their shortest bonds to their own crystal, and are bonded to the other: 7 As of Ba₃As₁₄ (from As to Lu)."]}, "run_times": ["structure search with the learned potential PET-MAD and D3 (182 atoms): 649 s on 16 vCPUs (AMD EPYC).", "r²SCAN+rVV10 potentials and edges of a bulk crystal in our DFT code (34 atoms): 16 s on 16 vCPUs (AMD EPYC).", "HSE06 band edges of a bulk crystal in our DFT code (34 atoms): 66 s on 60 vCPUs (Intel Xeon).", "r²SCAN+rVV10 relaxation of a slab in our DFT code, 4 runs (80 to 182 atoms): 446 to 16,807 s each on 16 vCPUs (AMD EPYC, Intel Xeon).", "r²SCAN+rVV10 single point of a slab in our DFT code, 2 runs (182 atoms): 2,742 to 2,849 s each on 60 vCPUs (Intel Xeon).", "r²SCAN+rVV10 relaxation of a slab in our DFT code (102 atoms): 322 s on 16 vCPUs (AMD EPYC).", "r²SCAN+rVV10 single point of a slab in our DFT code (102 atoms): 251 s on 16 vCPUs (AMD EPYC).", "r²SCAN+rVV10 single point of a slab in our DFT code, 2 runs (80 atoms): 485 to 522 s each on 16 vCPUs (Intel Xeon)."]}